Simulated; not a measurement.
{"material": "Fd-3m MgAl₂O₄(111) on R3m ZrCl₂(0001)", "family": "junctions of semiconductors and insulators", "design": {"substrate": "ZrCl2", "film": "MgAl2O4", "fit": 1}, "method": "One abrupt interface between two stoichiometric slabs in vacuum, at 0 K, with the film strained to the substrate. Indices are on the axes of each space group's standard setting. Each crystal was relaxed beforehand in r²SCAN+rVV10 in VASP. The learned potential PET-MAD ranked its faces and endings, and with D3 chose the arrangement, and but for magnetic metals and some other magnets set the film's thinning and inner displacements and each slab's far face, which DFT holds as they are. r²SCAN+rVV10 in our DFT code (PAW, 480 eV, dipole correction) relaxed up to 6 Å on each side of the interface, and the same atoms of each slab alone, for up to three pairs of endings. The values are those of the pair with the highest work of separation less the cost of its two cuts, which is the potential's less what the bare slabs gain in DFT. Band edges are those of the unstrained bulk crystals in HSE06, plus any spin–orbit shift from r²SCAN in VASP, lined up by the atoms' potentials in each slab's middle, and followed to the interface along any field there.", "check_against_measurements": {"summary": "The valence offsets were compared with published measurements on 103 pairs, whatever face was measured, and the conduction offsets on 40, many of them derived from measured gaps. They were 0.91 and 0.93 eV off (root mean square). Half of the valence offsets were within 0.38 eV, but 19 missed by over 1 eV, and the worst by 3.9 eV. Sorted afterwards, those with a face that is said to be made neutral by a partly filled plane, or with a warning of a field, did no better than predicting no change, and those with a gap of over 6 eV were about 1.2 eV off. The work and the dipole are unchecked. About a fifth of the library was added after this comparison: most of its magnets, ordered alloys and semimetals, every crystal of over 24 atoms, and those with Pr, Nd or a noble gas.", "properties": {"valence offset": {"bar": "missed, with a mean error in a change of 0.92 eV, against a bar of 0.35 and 1.76 for predicting no change", "least_change_taken_as_resolved": "0.95 eV"}, "conduction offset": {"bar": "missed, with a mean error in a change of 0.70 eV, against a bar of 0.35 and 1.42 for predicting no change", "least_change_taken_as_resolved": "0.95 eV"}}}, "known_limit": "Our DFT code often warns that a k-mesh, which is shifted off Γ, lacks the crystal's symmetry. For 107 bulk crystals with that warning, the HSE06 gaps were within 0.1 eV of VASP's. Its effect on the slabs is untested.", "warnings": ["Nothing tests how far the two crystals would react in time, or whether this interface could be grown. Other faces, endings or oxygen contents can give very different values."], "caution": "Some of these results are doubtful; see the notes after them.", "substrate": {"formula": "ZrCl2", "space_group": "R3m", "lattice_lengths_A": [3.389, 3.389, 19.423], "face": "(0001)", "cells_in_the_ending": 1, "outer_planes_before_relaxing": "Cl, Zr at 1.7 Å", "on_the_relaxed_bare_face": "each element's outermost atom lies at a depth of 0.0 Å for Cl and 1.7 Å for Zr", "hse06_gap_eV": 1.37, "r2scan_rvv10_gap_without_spin_orbit_coupling_eV": 1.02, "spin_orbit_coupling_included": true, "bare_ionisation_energy_eV": 4.35, "bare_electron_affinity_eV": 2.99}, "film": {"formula": "MgAl2O4", "space_group": "Fd-3m", "lattice_lengths_A": [8.062, 8.062, 8.062], "face": "(111)", "cells_in_the_ending": 2, "outer_planes_before_relaxing": "Al, Mg₂ at 0.6 Å, O₈ at 1.3 Å, Al₆ at 2.3 Å", "on_the_relaxed_bare_face": "each element's outermost atom lies at a depth of 0.0 Å for Al, 0.3 Å for Mg and 0.5 Å for O", "note": "The lattice lengths are the unstrained crystal's, and the bare levels the strained film's.", "hse06_gap_eV": 7.27, "r2scan_rvv10_gap_without_spin_orbit_coupling_eV": 6.22, "spin_orbit_coupling_included": false, "bare_ionisation_energy_eV": 5.78, "bare_electron_affinity_eV": -1.49}, "fit": "2 cells of MgAl₂O₄(111) on 6 of ZrCl₂(0001), with [1-10] along [10-10], in 59.7 Å² and 184 atoms; the film is strained by +3.0% and +3.0% in the plane and −1.2% along its normal", "values": {"valence_offset_eV": -0.9, "conduction_offset_eV": 5.0, "work_of_separation_J_per_m2": 0.51, "shortest_distance_across_A": 2.32, "interface_dipole_eV": 0.53, "alignment": "straddling (type I), with the lower conduction edge in ZrCl₂ and the higher valence edge in ZrCl₂"}, "standard_errors": {}, "definitions": {"valence_offset_eV": "The film's valence edge less the substrate's.", "conduction_offset_eV": "The film's conduction edge less the substrate's.", "work_of_separation_J_per_m2": "The energy to part the interface into two relaxed slabs, with the film still strained.", "shortest_distance_across_A": "The shortest distance between an atom of the substrate and one of the film.", "interface_dipole_eV": "How far joining raises the film's levels against the substrate's, from where a common vacuum level puts them."}, "search": ["the learned potential PET-MAD, with D3's dispersion, relaxed 32 placings, and has a work of separation of 0.59 J/m² for this one", "ZrCl₂ ends, before relaxing and in one cell of its face, in Cl, Zr at 1.7 Å", "MgAl₂O₄(111) is made neutral by a partly filled outer plane, and ends, before relaxing and in 2 cells of its face, in Al, Mg₂ at 0.6 Å, O₈ at 1.3 Å, Al₆ at 2.3 Å"], "other_endings": [], "bonding": "shortest distance across 2.32 Å (Al–Cl, the film's atom first); contacts within 1.17 times their covalent radii and 0.7 Å of both atoms' shortest: Al–Cl 1.7 per nm² at 2.32 Å, Mg–Cl 3.4 per nm² at 2.73–2.80 Å", "structure": {"cell_A": [[0.0, 5.87, 0.0], [-10.167, 0.0, 0.0], [0.0, 0.0, 56.0]], "symbols": "Cl Zr Cl Cl Zr Cl Cl Zr Cl Cl Zr Cl Cl Zr Cl Cl Zr Cl Cl Zr Cl Cl Zr Cl Cl Zr Cl Cl Zr Cl Cl Zr Cl Cl Zr Cl Cl Zr Cl Cl Zr Cl Cl Zr Cl Cl Zr Cl Cl Zr Cl Cl Zr Cl Cl Zr Cl Cl Zr Cl Cl Zr Cl Cl Zr Cl Cl Zr Cl Cl Zr Cl Al Mg Mg O O O O O O O O Al Al Al Al Al Al O O O O O O O O Mg Mg Al Al Mg Mg O O O O O O O O Al Al Al Al Al Al O O O O O O O O Mg Mg Al Al Mg Mg O O O O O O O O Al Al Al Al Al Al O O O O O O O O Mg Mg Al Al Mg Mg O O O O O O O O Al Al Al Al Al Al O O O O O O O O Mg Mg Al", "substrate_atoms": 72, "positions_from_the_learned_potential_A": [[-5.08, 0.98, 6.58], [-5.08, 2.93, 8.29], [-5.08, 0.98, 10.01], [-5.08, 2.93, 13.03], [-6.78, 1.96, 14.75], [-6.78, 0.0, 16.46], [-6.78, 1.96, 19.51], [-5.08, 0.98, 21.22], [-6.78, 1.96, 22.93], [-5.08, 0.97, 25.94], [-5.09, 2.95, 27.66], [-5.08, 0.98, 29.42], [-6.78, 3.91, 6.58], [-6.78, 0.0, 8.29], [-6.78, 3.91, 10.01], [-6.78, -0.0, 13.03], [-8.47, 4.89, 14.75], [-8.47, 2.93, 16.46], [-8.47, 4.89, 19.51], [-6.78, 3.91, 21.22], [-8.47, 4.89, 22.93], [-6.78, 3.9, 25.94], [-6.78, 5.85, 27.66], [-6.77, 3.91, 29.4], [-1.69, 0.98, 6.58], [-1.7, 2.93, 8.29], [-1.69, 0.98, 10.01], [-1.69, 2.93, 13.03], [-3.39, 1.96, 14.75], [-3.39, 0.0, 16.46], [-3.39, 1.96, 19.51], [-1.69, 0.98, 21.22], [-3.39, 1.96, 22.93], [-1.68, 0.97, 25.96], [-1.68, 2.92, 27.68], [-1.69, 0.96, 29.4], [-3.39, 3.91, 6.58], [-3.39, 0.0, 8.29], [-3.39, 3.91, 10.01], [-3.39, -0.0, 13.03], [-5.08, 4.89, 14.75], [-5.08, 2.93, 16.46], [-5.08, 4.89, 19.51], [-3.39, 3.91, 21.22], [-5.08, 4.89, 22.93], [-3.38, 3.9, 25.94], [-3.37, 5.86, 27.66], [-3.39, 3.91, 29.41], [-8.47, 0.98, 6.58], [-8.47, 2.93, 8.29], [-8.47, 0.98, 10.01], [-8.47, 2.93, 13.03], [-0.0, 1.96, 14.75], [-10.17, 0.0, 16.46], [0.0, 1.96, 19.51], [-8.47, 0.98, 21.22], [-10.17, 1.96, 22.93], [-8.47, 0.97, 25.96], [-8.47, 2.94, 27.68], [-8.46, 0.97, 29.41], [-10.17, 3.91, 6.58], [-0.0, 0.0, 8.29], [-10.17, 3.91, 10.01], [-0.0, -0.0, 13.03], [-1.69, 4.89, 14.75], [-1.69, 2.93, 16.46], [-1.69, 4.89, 19.51], [-0.0, 3.91, 21.22], [-1.69, 4.89, 22.93], [-10.16, 3.9, 25.96], [-0.0, 5.85, 27.68], [-10.16, 3.9, 29.41], [-6.79, 3.91, 49.42], [-3.3, 3.9, 49.09], [-8.62, 0.98, 49.02], [-2.54, 5.45, 48.46], [-5.21, 3.9, 48.79], [-2.54, 2.36, 48.46], [-7.55, 2.53, 48.84], [-0.16, 0.97, 48.42], [-7.54, 5.31, 48.85], [-0.01, 3.91, 48.44], [-5.09, 0.98, 48.44], [-5.87, 5.49, 47.47], [-8.67, 3.9, 47.42], [-5.86, 2.34, 47.47], [-0.93, 2.43, 47.6], [-3.34, 0.97, 47.64], [-0.93, 5.39, 47.6], [-6.81, 3.92, 46.74], [-1.76, 0.97, 46.51], [-4.42, 2.31, 46.35], [-1.48, 3.91, 46.37], [-4.42, 5.52, 46.35], [-9.38, 5.2, 46.36], [-6.67, 0.98, 46.45], [-9.39, 2.61, 46.36], [-3.36, 3.91, 45.83], [-8.55, 0.97, 45.78], [-0.05, 3.91, 45.19], [-5.07, 0.98, 45.17], [-6.8, 3.91, 44.65], [-1.71, 0.98, 44.6], [-5.85, 5.54, 43.97], [-8.69, 3.91, 43.97], [-5.85, 2.28, 43.97], [-0.77, 2.61, 43.97], [-3.61, 0.98, 43.97], [-0.77, 5.21, 43.97], [-3.41, 3.91, 43.86], [-8.49, 0.97, 43.86], [-9.34, 5.38, 42.89], [-1.72, 3.91, 42.89], [-9.34, 2.44, 42.89], [-4.26, 2.44, 42.89], [-6.8, 0.97, 42.89], [-4.26, 5.38, 42.89], [-0.02, 3.91, 41.91], [-5.11, 0.98, 41.91], [-7.75, 2.28, 41.81], [-4.91, 3.91, 41.81], [-7.74, 5.54, 41.81], [-2.66, 5.21, 41.81], [-9.99, 0.98, 41.81], [-2.66, 2.61, 41.81], [-6.8, 3.91, 41.21], [-1.71, 0.98, 41.21], [-3.41, 3.91, 40.59], [-8.49, 0.98, 40.59], [-0.02, 3.91, 39.97], [-5.1, 0.98, 39.97], [-9.24, 5.54, 39.37], [-1.91, 3.91, 39.37], [-9.24, 2.28, 39.37], [-4.16, 2.61, 39.37], [-7.0, 0.98, 39.37], [-4.16, 5.21, 39.37], [-6.8, 3.91, 39.27], [-1.72, 0.97, 39.27], [-2.56, 5.38, 38.29], [-5.11, 3.91, 38.29], [-2.56, 2.44, 38.29], [-7.65, 2.44, 38.29], [-0.02, 0.97, 38.29], [-7.65, 5.38, 38.29], [-3.41, 3.91, 37.31], [-8.49, 0.98, 37.31], [-0.97, 2.28, 37.21], [-8.3, 3.91, 37.21], [-0.97, 5.54, 37.21], [-6.05, 5.21, 37.21], [-3.21, 0.98, 37.21], [-6.05, 2.61, 37.21], [-0.02, 3.91, 36.55], [-5.1, 0.97, 36.53], [-6.83, 3.91, 36.0], [-1.7, 0.97, 35.97], [-3.35, 3.91, 35.39], [-8.55, 0.97, 35.34], [-2.52, 5.55, 34.82], [-5.24, 3.91, 34.77], [-2.52, 2.26, 34.82], [-7.5, 2.58, 34.82], [-0.26, 0.97, 34.79], [-7.5, 5.24, 34.82], [-10.16, 3.91, 34.64], [-5.1, 0.98, 34.52], [-6.02, 5.29, 33.73], [-8.56, 3.91, 33.53], [-6.02, 2.53, 33.73], [-0.82, 2.45, 33.55], [-3.26, 0.97, 33.75], [-0.82, 5.36, 33.55], [-6.79, 3.91, 32.76], [-1.74, 0.97, 32.73], [-4.35, 2.33, 32.45], [-1.6, 3.91, 32.73], [-4.36, 5.49, 32.45], [-9.36, 5.3, 32.69], [-6.65, 0.98, 32.47], [-9.37, 2.52, 32.68], [-3.33, 3.91, 32.15], [-8.56, 0.97, 32.11], [-5.11, 0.98, 31.72]], "relaxed_positions_A": [[-5.08, 0.98, 6.58], [-5.08, 2.93, 8.29], [-5.08, 0.98, 10.01], [-5.08, 2.93, 13.03], [-6.78, 1.96, 14.75], [-6.78, 0.0, 16.46], [-6.78, 1.96, 19.51], [-5.08, 0.98, 21.22], [-6.78, 1.96, 22.93], [-5.08, 0.97, 26.0], [-5.09, 2.96, 27.69], [-5.08, 0.98, 29.41], [-6.78, 3.91, 6.58], [-6.78, 0.0, 8.29], [-6.78, 3.91, 10.01], [-6.78, 0.0, 13.03], [-8.47, 4.89, 14.75], [-8.47, 2.93, 16.46], [-8.47, 4.89, 19.51], [-6.78, 3.91, 21.22], [-8.47, 4.89, 22.93], [-6.79, 3.9, 25.98], [-6.79, 5.85, 27.69], [-6.77, 3.91, 29.43], [-1.69, 0.98, 6.58], [-1.7, 2.93, 8.29], [-1.69, 0.98, 10.01], [-1.69, 2.93, 13.03], [-3.39, 1.96, 14.75], [-3.39, 0.0, 16.46], [-3.39, 1.96, 19.51], [-1.69, 0.98, 21.22], [-3.39, 1.96, 22.93], [-1.68, 0.98, 26.0], [-1.67, 2.92, 27.73], [-1.69, 0.97, 29.44], [-3.39, 3.91, 6.58], [-3.39, 0.0, 8.29], [-3.39, 3.91, 10.01], [-3.39, 0.0, 13.03], [-5.08, 4.89, 14.75], [-5.08, 2.93, 16.46], [-5.08, 4.89, 19.51], [-3.39, 3.91, 21.22], [-5.08, 4.89, 22.93], [-3.37, 3.9, 26.0], [-3.35, 5.86, 27.7], [-3.39, 3.91, 29.43], [-8.47, 0.98, 6.58], [-8.47, 2.93, 8.29], [-8.47, 0.98, 10.01], [-8.47, 2.93, 13.03], [0.0, 1.96, 14.75], [-10.17, 0.0, 16.46], [0.0, 1.96, 19.51], [-8.47, 0.98, 21.22], [-10.17, 1.96, 22.93], [-8.48, 0.98, 26.01], [-8.48, 2.94, 27.73], [-8.46, 0.97, 29.43], [-10.17, 3.91, 6.58], [-0.0, 0.0, 8.29], [-10.17, 3.91, 10.01], [0.0, 0.0, 13.03], [-1.69, 4.89, 14.75], [-1.69, 2.93, 16.46], [-1.69, 4.89, 19.51], [0.0, 3.91, 21.22], [-1.69, 4.89, 22.93], [-10.16, 3.91, 26.01], [-0.01, 5.85, 27.74], [-10.16, 3.9, 29.45], [-6.79, 3.91, 49.39], [-3.31, 3.9, 49.06], [-8.62, 0.98, 48.98], [-2.55, 5.45, 48.43], [-5.21, 3.9, 48.75], [-2.54, 2.36, 48.43], [-7.56, 2.53, 48.8], [-0.16, 0.97, 48.38], [-7.54, 5.3, 48.81], [-0.01, 3.91, 48.4], [-5.1, 0.98, 48.4], [-5.87, 5.49, 47.43], [-8.68, 3.9, 47.39], [-5.86, 2.34, 47.43], [-0.94, 2.43, 47.56], [-3.34, 0.97, 47.6], [-0.94, 5.39, 47.56], [-6.82, 3.92, 46.71], [-1.76, 0.97, 46.48], [-4.42, 2.31, 46.31], [-1.48, 3.91, 46.34], [-4.42, 5.52, 46.32], [-9.38, 5.2, 46.33], [-6.68, 0.98, 46.41], [-9.39, 2.61, 46.33], [-3.36, 3.91, 45.79], [-8.55, 0.97, 45.75], [-0.05, 3.91, 45.15], [-5.07, 0.98, 45.13], [-6.8, 3.91, 44.62], [-1.72, 0.97, 44.57], [-5.85, 5.54, 43.93], [-8.69, 3.91, 43.93], [-5.86, 2.28, 43.93], [-0.77, 2.61, 43.93], [-3.61, 0.97, 43.93], [-0.77, 5.21, 43.93], [-3.41, 3.91, 43.83], [-8.5, 0.97, 43.83], [-9.34, 5.38, 42.85], [-1.72, 3.91, 42.85], [-9.34, 2.44, 42.85], [-4.26, 2.44, 42.85], [-6.8, 0.97, 42.85], [-4.26, 5.38, 42.85], [-0.02, 3.91, 41.88], [-5.11, 0.97, 41.88], [-7.75, 2.27, 41.77], [-4.91, 3.91, 41.77], [-7.75, 5.54, 41.77], [-2.66, 5.21, 41.77], [-9.99, 0.98, 41.77], [-2.66, 2.61, 41.77], [-6.8, 3.91, 41.17], [-1.72, 0.97, 41.17], [-3.41, 3.91, 40.55], [-8.5, 0.97, 40.55], [-0.02, 3.91, 39.94], [-5.11, 0.97, 39.94], [-9.24, 5.54, 39.34], [-1.91, 3.91, 39.34], [-9.25, 2.28, 39.33], [-4.16, 2.61, 39.34], [-7.0, 0.97, 39.34], [-4.16, 5.21, 39.33], [-6.8, 3.91, 39.23], [-1.72, 0.97, 39.23], [-2.57, 5.38, 38.25], [-5.11, 3.91, 38.25], [-2.56, 2.44, 38.25], [-7.65, 2.44, 38.25], [-0.02, 0.97, 38.25], [-7.65, 5.38, 38.25], [-3.41, 3.91, 37.28], [-8.5, 0.97, 37.28], [-0.97, 2.27, 37.17], [-8.3, 3.91, 37.17], [-0.97, 5.54, 37.17], [-6.05, 5.21, 37.17], [-3.22, 0.98, 37.17], [-6.05, 2.61, 37.17], [-0.02, 3.91, 36.52], [-5.1, 0.97, 36.51], [-6.84, 3.91, 35.98], [-1.69, 0.97, 35.94], [-3.35, 3.91, 35.38], [-8.55, 0.97, 35.33], [-2.51, 5.55, 34.75], [-5.24, 3.91, 34.72], [-2.51, 2.27, 34.75], [-7.51, 2.59, 34.77], [-0.25, 0.97, 34.73], [-7.51, 5.23, 34.77], [-10.16, 3.91, 34.6], [-5.1, 0.97, 34.48], [-6.02, 5.29, 33.7], [-8.56, 3.91, 33.5], [-6.02, 2.53, 33.7], [-0.82, 2.46, 33.52], [-3.26, 0.97, 33.71], [-0.82, 5.36, 33.52], [-6.78, 3.91, 32.7], [-1.75, 0.97, 32.66], [-4.36, 2.33, 32.42], [-1.58, 3.91, 32.65], [-4.36, 5.49, 32.42], [-9.37, 5.28, 32.62], [-6.65, 0.97, 32.43], [-9.37, 2.53, 32.62], [-3.34, 3.91, 32.23], [-8.55, 0.97, 32.15], [-5.11, 0.97, 31.73]], "largest_force_eV_per_A": 0.046}, "notes_on_the_results": {"warnings": ["Alone, the slab of MgAl₂O₄ has states deep in its gap, as a face that isn't fully reconstructed does. Its bare levels, the dipole and the work may therefore be far from a real surface's, and so may the line-up where the crystals hardly bond."]}, "run_times": ["structure search with the learned potential PET-MAD and D3 (184 atoms): 617 s on 16 vCPUs (AMD EPYC).", "r²SCAN+rVV10 potentials and edges of a bulk crystal in our DFT code, 2 runs (3 to 14 atoms): 4 to 5 s each on 16 vCPUs (AMD EPYC).", "HSE06 band edges of a bulk crystal in our DFT code, 2 runs (3 to 14 atoms): 11 to 15 s each on 16 vCPUs (Intel Xeon).", "r²SCAN+rVV10 relaxation of a slab in our DFT code, 3 runs (72 to 184 atoms): 69 to 974 s each on 16 vCPUs (Intel Xeon).", "r²SCAN+rVV10 single point of a slab in our DFT code, 3 runs (72 to 184 atoms): 38 to 443 s each on 16 vCPUs (Intel Xeon)."]}